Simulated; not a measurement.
{"reaction": "BBr3 + CH3C(O)OH → BBr2OC(CH3)(O) + HBr", "what": "Protolysis in the gas: the CH3C(O)O of CH3C(O)OH takes the place of Br on B, and that leaves with its H.", "about": "One reaction of two uncharged molecules in the gas. The first is a precursor for atomic layer or chemical vapour deposition, a fragment of one or the product of its earlier exchanges, and the other a co-reactant, etchant, by-product or radical that it may meet. Such reactions run where doses overlap, and are only analogues of those on a surface. The reaction was listed by rule, so the same pair may react faster in another way, and its molecules may never have been made. Each is taken as a monomer, though some, such as BH3 and many of Al's, dimerise. Formulas show which atoms are joined, and no multiple bonds.", "method": {"program": "PySCF 2.15.1, in Gaussian basis sets with density fitting. Elements beyond Kr have scalar-relativistic core potentials, and lighter ones no relativity.", "search": "The learned potential OrbMol-v2 searched each molecule's shapes, conformers and spins. It sought the path from random guesses with the bonds half made, and by drawing the free molecules together, and followed each saddle down on both sides. Isomers of one complex are taken to interconvert freely.", "structures": "The lowest few forms of each molecule and the lowest path's saddles were relaxed in ωB97X-D3(BJ), in def2-TZVP with def2-SVP on C and H. So were that path's intermediates, and the reactants' complex and the deepest one where the potential binds them by over 34 kJ/mol, in one whole spin. That functional also gave the harmonic vibrations (by finite differences), the dipoles, the Mayer bond orders and the Hirshfeld charges, whose free atoms are spherical, spin-restricted Hartree–Fock ones.", "energies": "Single points on those structures in def2-TZVPD, with no counterpoise correction. ωB97M-V is the main method, and each molecule has the spin that is lowest in it. Open shells are unrestricted, and so is a singlet saddle, pair's complex or molecule with a partly filled d shell, where ωB97X-D3(BJ) finds that lower. Those states were tested for stability only in that functional, from which the others start. The d⁰ molecules of Cr, Ru and Os were tested too, unless a doubt says otherwise, but are taken as open shells only where all four functionals prefer that by 8 kJ/mol or more, since exact exchange favours it. Other singlet molecules are restricted and untested. r²SCAN has no exact exchange, and usually puts barriers too low. Spin–orbit coupling is left out, but for the levels of free O, OH and halogen atoms, which are from separate first-order PBE0 runs in our DFT code.", "CCSD(T)": "On restricted Hartree–Fock orbitals with a frozen core, in def2-TZVPP, plus MP2's change on going to def2-QZVPP. It isn't extrapolated to a complete basis. Transition metals' outer s and p shells, and the d shells of Ga to Br and In to I, are correlated in these valence bases with no counterpoise correction, which overbinds their saddles and complexes (by up to 26 kJ/mol, or 39%, in a few tests in MP2).", "thermal_terms": "Ideal gases at 1 bar, of rigid rotors with unscaled harmonic vibrations, each in one conformer. The entropy of modes under about 100 cm⁻¹ is damped by Grimme's formula. All the methods share these terms.", "rates": "Transition-state theory from the free reactants over each saddle, with Eckart's tunnelling. That is in series with their meeting, as hard spheres 5 Å across, and with the products' parting, by detailed balance with such a meeting (or for a single product, with its falling apart at kT/h). They're forward rates, in the limit of high pressure, with any complex in a steady state. An error of 10 kJ/mol changes one eightfold at 300 °C. The shared entropies' error can be tenfold too, and isn't in the spread."}, "known_errors": ["Against measurements on small molecules, ωB97M-V missed three of our five marks. Its reaction enthalpies are off by 7 kJ/mol on average (8%) in 27 cases with no transition metal, which passed, and by 20 (24%) in 14 with one, which missed. Its 16 rates of abstraction are off threefold on average, which passed. Its 12 other rates are off twentyfold, and their changes between like cases by 106%, which missed. The worst are its only two of transition metals: Ti(NMe2)4 with NH3 is ten million times too slow, for no known reason, and Fe(CO)4 with H2, which changes spin, 20,000 times too fast. Its 20 activation energies are off by 7 kJ/mol (42%), which missed. In that order CCSD(T), which lacks that Ti case, is off by 6%, 16%, elevenfold, eightfold and 21%. Four more cases have no calculated rate. Nearly all the rates are of silanes and germanes, and none is of Mo, W, Ru, Rh or Ir, nor of an exchange between centres, a silylation, an addition to an oxo or a transfer of O.", "In 47 random cases with a rate, most of them small, a separate search from other random starts gave one over ten times higher in 1 (2%), by 300,000 times, and over ten times lower in 2.", "DFT refines only the potential's lowest saddle for a stage, unless that fails. "], "molecules": {"BBr3": {"spin": "singlet", "reacting_bonds": ["B–Br 1.89 Å, order 1.38"], "charges_e": ["B +0.09"], "dipole_D": 0.0, "symmetry_number": 6}, "CH3C(O)OH": {"spin": "singlet", "reacting_bonds": ["H–O 0.97 Å, order 0.95"], "dipole_D": 1.77, "symmetry_number": 1}, "BBr2OC(CH3)(O)": {"spin": "singlet", "reacting_bonds": ["B–O 1.35 Å, order 1.39; summed over that group's 2 donor atoms, 1.43"], "charges_e": ["B +0.18"], "dipole_D": 2.9, "symmetry_number": 1}, "HBr": {"spin": "singlet", "reacting_bonds": ["H–Br 1.42 Å, order 0.99"], "dipole_D": 0.95, "symmetry_number": 1}}, "reaction_enthalpy_at_298_K_kJ_mol": {"ωB97M-V": -31.0, "PW6B95-D3(BJ)": -26.4, "PBE0-D3(BJ)": -21.1, "r²SCAN-D4": -25.9, "CCSD(T)": -28.5, "range": "9.9 kJ/mol, 37% of their mean size", "signs": "agree"}, "of_which_zero_point_kJ_mol": -11.2, "reaction_entropy_at_298_K_J_mol_K": -8.5, "ωB97M-V_reaction_free_energy_at_1_bar_kJ_mol": {"100 °C": -27.4, "200 °C": -26.1, "300 °C": -24.8, "400 °C": -23.6}, "paths": [{"whole_spin": "singlet", "tries": 192, "path": "The lowest found. A lower one may exist.", "stages": [{"saddle_between": "the reactants' complex and the products' complex, by descents in DFT", "imaginary_mode_cm-1": "344i", "enthalpy_over_the_free_reactants_at_298_K_kJ_mol": {"ωB97M-V": -26.8, "PW6B95-D3(BJ)": -22.3, "PBE0-D3(BJ)": -31.7, "r²SCAN-D4": -37.2, "CCSD(T)": -21.3, "range": "15.9 kJ/mol, 57% of their mean size", "signs": "agree"}, "of_which_zero_point_kJ_mol": -8.8, "entropy_at_298_K_J_mol_K": -171.8, "parting": ["B–Br 2.54 Å, order 0.43", "H–O 1.43 Å, order 0.23"], "forming": ["B–O 1.41 Å, order 1.14; summed over that group's 2 donor atoms, 1.17", "H–Br 1.54 Å, order 0.73"], "charge_on_the_first_reactants_atoms_e": -0.13, "structure_Å": "Br 0.00 0.00 0.00; B 1.74 -0.81 0.12; Br 2.06 -2.48 -0.79; Br 3.17 0.75 -1.28; C 3.89 -1.26 3.08; H 4.96 -1.29 3.30; H 3.37 -0.56 3.75; H 3.44 -2.26 3.23; C 3.66 -0.85 1.66; O 2.38 -0.63 1.37; O 4.56 -0.70 0.85; H 4.09 0.00 -0.30"}], "lowest_complexes_found": [{"what": "the reactants' complex", "enthalpy_over_the_free_reactants_at_298_K_kJ_mol": {"ωB97M-V": -68.1, "PW6B95-D3(BJ)": -59.3, "PBE0-D3(BJ)": -68.2, "r²SCAN-D4": -64.6, "range": "8.9 kJ/mol, 14% of their mean size", "signs": "agree"}, "entropy_at_298_K_J_mol_K": -169.5, "parting": ["B–Br 2.03 Å, order 1.05", "H–O 1.00 Å, order 0.84"], "forming": ["B–O 1.54 Å, order 0.82", "H–Br 2.19 Å, order 0.16"], "charge_on_the_first_reactants_atoms_e": -0.37}]}], "rates": {"°C": [100, 200, 300, 400], "log10_rate_constant_cm3_per_molecule_and_s": {"ωB97M-V": [-11.7, -12.4, -12.8, -13.0], "PW6B95-D3(BJ)": [-12.3, -12.9, -13.2, -13.4], "PBE0-D3(BJ)": [-11.0, -11.8, -12.3, -12.7], "r²SCAN-D4": [-10.3, -11.2, -11.8, -12.2], "CCSD(T)": [-12.5, -13.0, -13.3, -13.5], "range": [2.2, 1.8, 1.5, 1.3]}, "ωB97M-V_log10_chance_per_collision": [-2.2, -2.9, -3.4, -3.7], "ωB97M-V_limited_at_300_°C_by": "a saddle", "ωB97M-V_tunnelling_factor_at_the_highest_saddle": [1.0, 1.0, 1.0, 1.0]}, "doubts": ["Some of these results are doubtful; see the notes after them."], "notes_on_the_results": {"doubts": ["Its highest saddle lies below the free reactants in electronic energy, where transition-state theory overstates the rate. No barrier was sought on the way into the complex before it."]}, "run_times": ["search over shapes, conformers and spins, with the learned potential OrbMol-v2, 4 runs (2 to 10 atoms): 14 to 64 s each on 4 vCPUs (AMD EPYC).", "ωB97X-D3(BJ) relaxations and vibrations, and single points in four functionals, in PySCF, 2 runs (4 to 10 atoms): 130 to 629 s each on 8 vCPUs (AMD EPYC).", "ωB97X-D3(BJ) relaxations and vibrations, and single points in four functionals, in PySCF, 2 runs (2 to 8 atoms): 10 to 142 s each on 4 vCPUs (AMD EPYC).", "search for a reaction's path, with the learned potential OrbMol-v2, 2 runs (12 atoms): 282 to 393 s each on 16 vCPUs (AMD EPYC).", "ωB97X-D3(BJ) saddle search and vibrations, and single points in four functionals, in PySCF (12 atoms): 3,429 s on 8 vCPUs (AMD EPYC).", "ωB97X-D3(BJ) relaxation of a complex, its vibrations, and single points in four functionals, in PySCF (12 atoms): 1,866 s on 8 vCPUs (AMD EPYC).", "CCSD(T) in a triple-zeta basis, and MP2 in that and a quadruple-zeta one, in PySCF (12 atoms): 6,486 s on 32 vCPUs (Intel Xeon).", "CCSD(T) in a triple-zeta basis, and MP2 in that and a quadruple-zeta one, in PySCF, 2 runs (4 to 8 atoms): 94 to 186 s each on 8 vCPUs (AMD EPYC).", "CCSD(T) in a triple-zeta basis, and MP2 in that and a quadruple-zeta one, in PySCF (10 atoms): 3,601 s on 16 vCPUs (AMD EPYC).", "CCSD(T) in a triple-zeta basis, and MP2 in that and a quadruple-zeta one, in PySCF (2 atoms): 6 s on 4 vCPUs (AMD EPYC)."]}